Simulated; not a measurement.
{"film": "amorphous In–Ga–Zn oxide (In:Ga:Zn = 1:2:1)", "defect": "an added N₂ molecule", "series": "N₂ molecules in amorphous In–Ga–Zn oxide (In:Ga:Zn = 1:2:1), from site to site", "method": "Plane-wave PAW DFT in our DFT code, at the one k-point (¼, ¼, ¼) and at the film's own fixed lattice. r²SCAN found the structures, with the middle of a smooth cutoff at 330 eV in the searches and then at 540 eV. HSE06, DD-PBE0 and HISS are single points at those structures, at 510 eV. DD-PBE0 has 1/ε∞ = 0.287 of exact exchange, by the film's calculated ε∞, and HISS is a double range-separated hybrid. An even number of electrons was relaxed without spin, and then tested for a lower magnetic state in r²SCAN, but not in the hybrids. \"HSE06, relaxed\" is no single point, but has each structure converged again in HSE06. At each charge DFT relaxed starting structures about the site. Where a first round of those gave a form of the wanted sort, with an even number of electrons, a learned potential proposed more. The lowest form of that sort was taken, which needn't be the lowest in the cell. Where hops were searched, it then settled, step by step, into any lower minimum that it reaches with its charge kept, either over less than 0.2 eV or, if that minimum is no hop away, by a way no higher than its lowest hop. The film wasn't annealed about it. Only whole, neutral N₂ was searched. The first starts lay within about 3.5 Å of the chosen O, and were followed wherever they relaxed to. No dispersion correction was added, which would lower a molecule's energy in the film. Its turning and rattling are treated as harmonic vibrations, which is crude in a wide void. A hop moves the defect by over 1.5 Å, or changes which anions are bonded to each other. It keeps its charge all the way, and in r²SCAN has a barrier back of at least 0.15 eV. Ways on which the charge leaves for a band weren't aimed at, and don't count. A hop may only cross the void that it's in, and leaving that can take several times as much, so the lowest doesn't show how mobile it is. It starts beside its cell's widest void, so the barriers to leaving that are probably higher than those between narrower places. A hop's barrier is r²SCAN's highest saddle over the start, with no zero-point energy or correction for images. Where it has several, those within 0.1 eV of that one were tested too, and some lower ones, as where its prefactor is large. Its rate adds the waiting time over any of them that lengthens the wait by a quarter or more in some method. An untested one may still be the slowest. A rate is along that one way, and counts no time in any minimum but the start. A hop's end may fall further. A single hop may be undone, so these aren't the activation energies of diffusion. Climbing-image nudged elastic bands (NEBs) ran towards the likeliest neighbouring minima. A saddle was sought at each hump, and any that converged was relaxed down both sides, until saddles, or NEBs with no hump, joined the two ends, or a few rounds had run. The lowest hops found are given, with each sort of end in turn. Rates are from harmonic transition-state theory with quantum modes and no thermal expansion, times Skodje and Truhlar's tunnelling factor for a parabolic barrier. A prefactor is one saddle's rate divided by exp(−barrier/kT), so it includes the zero-point energy, which the barrier leaves out. Every method's rate has r²SCAN's prefactor, in which any other mode within 15 cm⁻¹ of zero counts as 15. The modes are the whole cell's, at the lower cutoff. Structures and charges are r²SCAN's. A way that was still unjoined after a few rounds of NEBs was dropped, unless those put it under every joined hop, in which case more were run. In, Ga and Zn count as bonded to O, F or N within 2.65, 2.35 and 2.5 Å, and to Cl within 0.35 more. Two anions are bonded within 2.1 Å, or 2.3 with Cl. A metal's count of O leaves out an added O₂. Its bond to O is broken or made if it passes that length by 0.15 Å on both sides.", "film's_making": "The film is modelled by 8 cubic, periodic and stoichiometric cells of 171 atoms, with no surface and no hydrogen of their own. A learned potential cooled each from a melt, at 10 K/ps from 1,900 to 700 K, at no pressure. r²SCAN relaxed the cells to zero pressure, though a cube keeps a shear stress of about 1 GPa, and aged them: it put a vacancy (neutral, and +2) or a proton at each O, or a hydride beside each metal atom, relaxed, undid that and relaxed again, and kept any form that was over 0.04 eV lower with no O–O or metal–metal bond. A wider search can still find lower ones. A sputtered or ALD film isn't made so, and its structure may differ.", "known_errors": "At 14 sites of seven such defects in two compositions, r²SCAN's search was repeated with about twice the starts and paths. Two, of F and Cl in an O's place, found lower starts and hadn't ended. Of the others' 14 lowest barriers, eight stayed within 0.05 eV, and six fell, by 3 to 23%, so a lower hop is often missed. Converged again in cells four times as large, in r²SCAN at the lower cutoff, 13 barriers moved by 0.06 eV (root mean square; 4% of their mean), and one of them by about 20%. Another, which moves 26 atoms, didn't converge there. At the same structures, 94 r²SCAN barriers, none of them O₂'s, differed in VASP by 0.05 eV (root mean square; 4% of their mean), and the oxide ion's by 9%. Against the RPA at the same structures, 131 barriers of F, Cl, N₂ and the oxide ion differed by 8% in r²SCAN, 4% in HSE06, 5% in DD-PBE0 and 14% in HISS (root mean squares, over their mean of 1.3 eV). These defects' prefactors weren't tested, and nor was the harmonic approximation.", "lab_check": "We know of no measured barrier or rate that is surely this defect's, so these values are unchecked.", "cell": {"atoms": "In18 Ga36 Zn18 O99", "side_Å": 12.93, "film's_density_g/cm³": 5.66}, "site": "cell 8, site 106, an O that was chosen beside its cell's widest void", "charges": [{"charge": "0", "start": {"it_is": "an N₂ molecule", "bonds": ["N–N at 1.094 Å"], "its_anions": [{"atom": "N", "its_metals_(and_how_many_O_each_has)": "none", "Bader_charge_e": 0.01}, {"atom": "N", "its_metals_(and_how_many_O_each_has)": "none", "Bader_charge_e": -0.07}]}, "search": "12 relaxations at neighbouring places, 20 NEBs and 9 saddles, some of which may be the same", "hops": [{"hop": "from an N₂ molecule to N₂O", "its_move_Å": 3.33, "saddles_on_the_way": 1, "film's_change": {"furthest_move": "N by 3.42 Å", "move_over_0.5_Å": "2 N and 1 O", "bonds_broken": "3 Ga–O", "bonds_made": "1 In–O and 1 Zn–O"}, "saddle": {"its_unstable_mode_moves_most": "N", "bonds": ["O–N at 1.657 Å", "N–N at 1.154 Å"], "its_anions": [{"atom": "O", "its_metals_(and_how_many_O_each_has)": "Ga at 1.97 Å (4 O), In at 2.23 Å (6 O), Zn at 2.48 Å (5 O)", "Bader_charge_e": -0.99}, {"atom": "N", "its_metals_(and_how_many_O_each_has)": "Ga at 1.98 Å (4 O)", "Bader_charge_e": -0.17}, {"atom": "N", "its_metals_(and_how_many_O_each_has)": "Ga at 2.14 Å (4 O)", "Bader_charge_e": -0.22}], "atoms_within_3.5_Å_of_the_moving_N_xyz": "N 0.00 0.00 0.00; N 0.30 1.11 0.06; O -1.56 -0.26 0.48; Ga 0.94 -1.63 -0.61; Ga -1.73 1.69 0.39; O 1.51 -0.35 -2.09; O 0.15 -2.58 1.00; O 2.38 -1.42 0.55; O -0.10 -0.66 2.82; Ga 0.52 1.13 -2.68; Ga 1.37 -1.62 2.18; O -1.35 1.34 -2.55; Zn -1.36 -2.09 2.14; O 0.37 -3.02 -1.70; O -1.68 2.14 2.20", "imaginary_wavenumber_cm⁻¹": 286}, "end": {"it_is": "N₂O", "bonds": ["O–N at 1.287 Å", "N–N at 1.242 Å"], "its_anions": [{"atom": "O", "its_metals_(and_how_many_O_each_has)": "Zn at 2.24 Å (5 O), In at 2.27 Å (6 O)", "Bader_charge_e": -0.74}, {"atom": "N", "its_metals_(and_how_many_O_each_has)": "Ga at 1.98 Å (4 O)", "Bader_charge_e": 0.01}, {"atom": "N", "its_metals_(and_how_many_O_each_has)": "Ga at 1.93 Å (3 O), Ga at 2.10 Å (4 O)", "Bader_charge_e": -0.59}]}, "end_over_the_start_eV": {"r²SCAN": 2.75, "HSE06": 2.73, "DD-PBE0": 2.74, "HISS": 2.81, "HSE06, relaxed": 2.73}, "barrier_eV": {"r²SCAN": 3.74, "HSE06": 3.91, "DD-PBE0": 3.97, "HISS": 4.17, "HSE06, relaxed": 3.91}, "barrier's_range_across_methods": {"eV": 0.42, "percent_of_their_mean": 11}, "zero-point_change_eV": 0.01, "rates": {"100 °C": {"prefactor_THz": 1.6, "log10_of_the_rate_per_second": {"r²SCAN": -38.4, "HSE06": -40.7, "DD-PBE0": -41.4, "HISS": -44.1, "HSE06, relaxed": -40.7}, "range_in_decades": 5.7}, "250 °C": {"prefactor_THz": 1.4, "log10_of_the_rate_per_second": {"r²SCAN": -23.9, "HSE06": -25.6, "DD-PBE0": -26.0, "HISS": -28.0, "HSE06, relaxed": -25.6}, "range_in_decades": 4.1}, "400 °C": {"prefactor_THz": 1.3, "log10_of_the_rate_per_second": {"r²SCAN": -15.9, "HSE06": -17.2, "DD-PBE0": -17.6, "HISS": -19.1, "HSE06, relaxed": -17.2}, "range_in_decades": 3.2}}}], "barriers_of_the_other_hops_that_were_found,_in_r²SCAN_at_the_lower_cutoff_eV": [3.88]}], "note_on_the_runs": "A run of rough relaxations has up to four, with the time of all and the steps of the longest.", "run_times": ["rough r²SCAN relaxations of a search, in our DFT code, 3 runs (173 atoms): 508 to 3,659 s each on 4 vCPUs (AMD EPYC, Intel Xeon).", "rough r²SCAN bands, with their saddles and descents, in our DFT code, 20 runs (173 atoms): 169 to 10,149 s each on 4 vCPUs (AMD EPYC, Intel Xeon).", "r²SCAN saddle search and single point, in our DFT code (173 atoms): 264 s on 8 vCPUs (AMD EPYC).", "single points in HSE06, DD-PBE0, HISS, with the search for lower states, in our DFT code (173 atoms): 41 s on one H100.", "HSE06 saddle search and single point, in our DFT code (173 atoms): 37 s on one H100.", "r²SCAN relaxation and single point, in our DFT code (173 atoms): 386 s on 8 vCPUs (Intel Xeon).", "single points in HSE06, DD-PBE0, HISS, with the search for lower states, in our DFT code (173 atoms): 1,805 s on 16 vCPUs (Intel Xeon).", "HSE06 relaxation and single point, in our DFT code (173 atoms): 26 s on one H100.", "the whole cell's rough r²SCAN force constants, by finite differences, in our DFT code, 2 runs (173 atoms): 218 to 232 s each on one H100."]}